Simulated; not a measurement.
{"property": "local vibrational modes of a defect", "host": "Hf₀.₅Zr₀.₅O₂ in hafnia's polar orthorhombic form, with Hf and Zr in alternate (001) planes", "formula": "HfZrO4", "defect": "La on a site of Zr paired with Si on a site of Hf", "symbol": "La_Zr–Si_Hf", "charge": "-1", "space_group_of_the_host": "Pc", "series": ["Local modes of Si on a site of Hf paired with another defect, in Hf₀.₅Zr₀.₅O₂ in hafnia's polar orthorhombic form, with Hf and Zr in alternate (001) planes", "Local modes of La_Zr–Si_Hf in Hf₀.₅Zr₀.₅O₂ in hafnia's polar orthorhombic form, with Hf and Zr in alternate (001) planes, by charge", "Local modes of La_Zr–Si_Hf(-1) across hosts"], "method": "Every value is calculated by DFT, and not measured, in the plane-wave PAW program VASP 6.6.1, and is in the meta-GGA r²SCAN unless it's under another method's name. The cell has 96 sites, on the lattice of r²SCAN in our DFT code, with one mean-value k-point, a cutoff of 500 eV and the PAW files Hf_sv_GW, La_GW, O_GW_new, Si and Zr_sv_GW. Its charge has a uniform background, and its forces no correction for that. Each run began with a rough one in PBEsol, from neutral atoms, whose mismatch in charge can set off a BRMIX warning there. The form and spin that it starts from were the lowest at this charge in HSE06, in a search of many sites, shapes and spins in our DFT code, on an earlier build, in which this charge is stable for some Fermi levels. That leaves out states whose carrier spreads into the host's bands. Such a search misses a lower form in about 4% of cases. r²SCAN relaxed that start, and moved the light atom (Si#1) by ±0.02 Å along three axes. The other force constants began as the perfect supercell's in r²SCAN, with guessed springs for new bonds. Those that a local mode needs were then calculated, by further moves along it, until at least 95% of it lay along calculated moves. That analysis is by our own code. To compare methods, the screened hybrid HSE06 and the GGAs PBEsol and RPBE were each set to relax the defect in that cell, and to move it there along the highest of those modes, up to three (only the highest of a degenerate set), allowing for a small change in their shape. All keep that one lattice. Each method's own would change its values. There is no dispersion term, spin–orbit coupling, temperature or zero-point expansion of the lattice.", "lab_check": "For modes of heavier atoms, r²SCAN passed a check against 45 measured lines in semiconductors, with none in an oxide. It found no mode for one. Its harmonic values of the rest were 2.0% off on average and 9% at worst, and its changes between defects in one host were 8% off, with the right sign in 269 of the 270 that were over 3%. HSE06 was about 2% off, and PBEsol and RPBE 3 to 4% too low. Over both H and heavier atoms, 45 isotope shifts were 4.6% off. Most of the measured lines were read in abstracts, reviews and tables, and no mode in a gap of the host's bands was among them.", "known_error": "In 95 defects in oxides, nitrides and other crystals with wide gaps, a cell of about twice this size changed local modes by 0.5% on average and 2.6% at most, but for one that relaxed otherwise. A 2×2×2 k-mesh changed those of about 120 defects by 0.2% on average and 3% at most. Harder PAW files at 950 eV changed 115 defects' modes by 0.5% on average and 7% at most. Moving every atom changed three defects' by at most 0.2%. A mode near a band's edge can count as local in one cell and not in another, and one can be missed if it's weakly localised, above all in a gap, or if it lies mostly on a displaced neighbour. Under 1,000 cm⁻¹ HSE06's values, which come from its forces, are now and then rough. ", "definitions": "A local mode here lies outside the perfect crystal's phonon bands (over 1% above their top, or in a gap and 2.5% clear of them), and has at least 30% of its kinetic energy on the light atoms and their neighbours. The defect's other atoms may have modes of their own, which are given apart, and only where they were calculated and lie over 2% above the bands. The point group is that of the atoms within about 3 Å of the defect, to 0.05 Å. Modes that it makes degenerate are given as one, at their mean, since the cell's shape and its k-points can split them, and can lower the point group too. Wavenumbers are harmonic unless they're called anharmonic, and are for each element's commonest isotope. Whether a mode shows in infrared absorption or Raman scattering isn't calculated. A light atom's force constants and own wavenumbers are with every other atom held, along its three principal axes, and aren't lines of a spectrum. Its quartiles are those of the wavenumbers among which its kinetic energy along that axis is shared once all atoms move. Inside the host's bands these are rough, since they rest mostly on the perfect crystal's force constants, and are no sharp lines. A small v is a vacancy.", "structure_in_r²SCAN": {"shape": "One La lies on a 7-fold site of Zr, with 8 O at 2.33 to 2.73 Å. One Si lies on a 7-fold site of Hf, with 4 O at 1.66 to 1.69 Å. Those two atoms are 3.51 Å apart. Of the host's other atoms, these have drawn together: O–Zr from 3.23 to 2.41 Å.", "point_group": "C1", "atoms_Å": {"Si#1": "0.000 0.000 0.000", "O#2": "0.943 0.735 1.145", "O#3": "-0.756 1.306 -0.727", "O#4": "0.869 -0.965 -1.082", "O#5": "-1.002 -0.953 0.975", "O#6": "1.810 1.496 -1.302", "La#7": "0.011 2.466 2.501"}, "largest_force_left_eV/Å": 0.006}, "electrons_in_r²SCAN": {"net_spin_μB": 0, "least_gap_within_one_spin_at_the_k_point_eV": 4.53, "energies_of_other_net_spins_above_it_unrelaxed_eV": {"2 μB": 4.59}}, "top_of_the_host's_phonon_bands_in_r²SCAN": "784 cm⁻¹, from the force constants of a perfect cell of 144 sites. Those lack the long-range field of the longest longitudinal optical waves, which may lie higher, or in a gap. Without that field a gap among the optical bands can also close, and a mode in it then isn't listed.", "local_modes": [{"r²SCAN_wavenumber_cm⁻¹": 859, "degeneracy": 1, "lies": "10% above the host's phonon bands", "motion": "It mainly stretches O#2–Si#1.", "shares_of_its_kinetic_energy": {"O#2": 0.58, "Si#1": 0.26, "O#3": 0.02}, "moves_for_a_longest_of_1": {"Si#1": "-0.16 -0.28 -0.39", "O#2": "0.59 0.42 0.69", "O#3": "-0.10 0.15 -0.08", "O#4": "-0.06 0.08 0.10", "O#5": "-0.08 -0.09 0.10", "O#6": "0.05 0.12 0.09"}, "changes_of_bonds_with_those_moves": {"Si#1–O#2": 1.48, "Si#1–O#3": 0.18, "Si#1–O#4": -0.47, "Si#1–O#5": 0.13}, "isotopes_in_r²SCAN": [{"change": "³⁰Si in place of ²⁸Si at Si#1", "wavenumber_cm⁻¹": 852, "shift_cm⁻¹": -7.2}, {"change": "¹⁸O in place of ¹⁶O at O#2", "wavenumber_cm⁻¹": 835, "shift_cm⁻¹": -24.0}], "by_method_cm⁻¹": {"r²SCAN": 859, "HSE06": 868, "PBEsol": 826, "RPBE": 826}, "methods'_range_as_%_of_their_mean": 5.1}, {"r²SCAN_wavenumber_cm⁻¹": 829, "degeneracy": 1, "lies": "6% above the host's phonon bands, but so near them that the longest longitudinal optical waves, which the cell lacks, may reach it", "shares_of_its_kinetic_energy": {"O#3": 0.27, "Si#1": 0.26, "O#5": 0.09}, "moves_for_a_longest_of_1": {"Si#1": "0.16 -0.59 0.42", "O#2": "-0.14 -0.04 -0.14", "O#3": "-0.48 0.75 -0.45", "O#4": "-0.05 0.12 0.04", "O#5": "0.32 0.38 -0.29", "O#6": "-0.07 0.06 -0.01"}, "changes_of_bonds_with_those_moves": {"Si#1–O#2": -0.31, "Si#1–O#3": 1.71, "Si#1–O#4": -0.26, "Si#1–O#5": -1.05}, "isotopes_in_r²SCAN": [{"change": "³⁰Si in place of ²⁸Si at Si#1", "wavenumber_cm⁻¹": 822, "shift_cm⁻¹": -6.8}, {"change": "¹⁸O in place of ¹⁶O at O#3", "wavenumber_cm⁻¹": 820, "shift_cm⁻¹": -9.3}], "by_method_cm⁻¹": {"r²SCAN": 829, "HSE06": 837, "PBEsol": 799, "RPBE": 805}, "methods'_range_as_%_of_their_mean": 4.7}, {"r²SCAN_wavenumber_cm⁻¹": 804, "degeneracy": 1, "lies": "3% above the host's phonon bands, but so near them that the longest longitudinal optical waves, which the cell lacks, may reach it", "shares_of_its_kinetic_energy": {"Si#1": 0.16, "O#4": 0.1, "O#5": 0.09, "O#6": 0.04, "O#2": 0.04, "O#3": 0.03}, "moves_for_a_longest_of_1": {"Si#1": "-0.91 0.13 0.32", "O#2": "0.41 0.25 0.40", "O#3": "0.33 -0.44 0.17", "O#4": "0.61 -0.43 -0.66", "O#5": "0.62 0.56 -0.46", "O#6": "0.02 -0.57 -0.36"}, "changes_of_bonds_with_those_moves": {"Si#1–O#2": 0.86, "Si#1–O#3": -0.94, "Si#1–O#4": 1.73, "Si#1–O#5": -1.6}, "isotopes_in_r²SCAN": [{"change": "³⁰Si in place of ²⁸Si at Si#1", "wavenumber_cm⁻¹": 800, "shift_cm⁻¹": -3.7}], "by_method_cm⁻¹": {"r²SCAN": 804, "HSE06": 811, "PBEsol": 776, "RPBE": 783}, "methods'_range_as_%_of_their_mean": 4.4}], "light_atoms_in_r²SCAN": [{"atom": "Si#1", "neighbours_Å": {"O#2": 1.655, "O#3": 1.675, "O#4": 1.69, "O#5": 1.692}, "principal_axes": [{"axis": "-0.13 0.66 0.74", "force_constant_eV/Å²": 37.0, "own_wavenumber_cm⁻¹": 600, "quartiles_cm⁻¹": [330, 530, 770]}, {"axis": "-0.25 0.70 -0.67", "force_constant_eV/Å²": 34.6, "own_wavenumber_cm⁻¹": 580, "quartiles_cm⁻¹": [320, 500, 830]}, {"axis": "0.96 0.28 -0.07", "force_constant_eV/Å²": 29.4, "own_wavenumber_cm⁻¹": 535, "quartiles_cm⁻¹": [250, 440, 740]}]}], "bonds_by_method_Å": {"mean from Si#1 to O#2, O#3, O#4 and O#5": {"r²SCAN": 1.678, "HSE06": 1.674, "PBEsol": 1.693, "RPBE": 1.697}}, "host_crystal": {"primitive_cell_Å": ["0.0000 5.0511 0.0000", "-0.0077 0.0000 5.0781", "5.2654 0.0000 -0.0080"], "supercell_matrices": {"96 sites": [[0, 0, 2], [1, 2, 0], [-2, 0, 1]]}}, "run_times": ["r²SCAN relaxation, force constants and local modes, in VASP, in the small cell (96 atoms): 10,275 s on 16 vCPUs (AMD EPYC).", "HSE06 relaxation and displacements, in VASP, in the small cell (96 atoms): 13,903 s on 32 vCPUs (AMD EPYC).", "PBEsol relaxation and displacements, in VASP, in the small cell (96 atoms): 1,557 s on 16 vCPUs (Intel Xeon).", "RPBE relaxation and displacements, in VASP, in the small cell (96 atoms): 2,469 s on 16 vCPUs (Intel Xeon).", "r²SCAN single point at another spin, in VASP, in the small cell (96 atoms): 584 s on 16 vCPUs (Intel Xeon)."]}